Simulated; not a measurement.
{"series": "Single impacts of O at 5 eV on bare faces of the class: metal, along the normal, aimed at a point 0.1 Å from the highest atom of the first element in the host's formula", "what_changes": "the material or face, and with it the cell", "about": "These values are gathered from the members' own records, and the series may have further members that aren't given here. A pair of members is compared in the methods that have both. The methods disagree on it if two put it in opposite orders, each by more than any stated margin, and it's otherwise too close to tell if one is within that margin. Signs are counted likewise. A percentage is null where the mean size is within the margin. Agreement between methods doesn't show that they're right.", "quantities": [{"quantity": "the share of its energy that the projectile takes away, in %", "methods_and_checks": ["Each value is from one trajectory of a neutral atom into a slab at rest, by Born–Oppenheimer dynamics in VASP in the functional that is named. It hasn't been checked against measurements. The periodic cells are small, which can change what leaves and the damage. Such cells were tested against much larger ones with Ar, on a learned potential. Where either cell lost an atom off its top, both lost as many in about 70%. The counts of broken bonds differed by 28% of their mean. Bonds are judged by distance."], "members": [{"member": "bare Cu(111)", "note": "Nothing else leaves within 136 fs. No bond is left broken or new. Its own record lists a doubt."}, {"member": "bare Ru(0001)", "note": "Nothing else leaves within 110 fs. No bond is left broken or new. Its own record lists a doubt."}, {"member": "bare W(110)", "note": "In r²SCAN: The O is reflected, and keeps 4.19 eV (83.8% of its energy). Nothing else leaves within 110 fs. No bond is left broken or new. Its own record lists a doubt.", "r²SCAN": 83.8}]}, {"quantity": "the projectile's greatest depth beneath the host's highest atom, in Å", "methods_and_checks": ["Each value is from one trajectory of a neutral atom into a slab at rest, by Born–Oppenheimer dynamics in VASP in the functional that is named. It hasn't been checked against measurements."], "members": [{"member": "bare Cu(111)", "note": "Its own record lists a doubt.", "r²SCAN": -1.26}, {"member": "bare Ru(0001)", "note": "Its own record lists a doubt.", "r²SCAN": -1.31}, {"member": "bare W(110)", "note": "Its own record lists a doubt.", "r²SCAN": -1.34}]}, {"quantity": "the greatest kinetic energy of any of the slab's atoms, in eV", "methods_and_checks": ["Each value is from one trajectory of a neutral atom into a slab at rest, by Born–Oppenheimer dynamics in VASP in the functional that is named. It hasn't been checked against measurements."], "members": [{"member": "bare Cu(111)", "note": "Its own record lists a doubt.", "r²SCAN": 4.05}, {"member": "bare Ru(0001)", "note": "Its own record lists a doubt.", "r²SCAN": 2.87}, {"member": "bare W(110)", "note": "Its own record lists a doubt.", "r²SCAN": 1.27}]}, {"quantity": "the potential energy at the step with the greatest force on the projectile, in eV", "methods_and_checks": ["Single points in VASP on structures from one r²SCAN trajectory for each member, counted from the slab at rest and the projectile far away. All the methods share those structures, and what an impact leaves is partly chance, so their agreement doesn't make a jump between members a trend. No such energy has been checked against a measurement."], "members": [{"member": "bare Cu(111)", "note": "Its own record lists a doubt.", "r²SCAN": 3.84, "r²SCAN+rVV10": 3.74, "PBEsol": 3.04, "RPBE": 4.26}, {"member": "bare Ru(0001)", "note": "Its own record lists a doubt.", "r²SCAN": 4.2, "r²SCAN+rVV10": 4.09, "PBEsol": 3.5, "RPBE": 4.77}, {"member": "bare W(110)", "note": "Its own record lists a doubt.", "r²SCAN": 4.78, "r²SCAN+rVV10": 4.7, "PBEsol": 4.12, "RPBE": 5.43}], "agreement": {"margin": 0.2, "all methods": {"on_each_member's_sign": {"agree": 3, "disagree": 0}, "on_each_pair's_order": {"agree": 3, "disagree": 0}}, "r²SCAN+rVV10 against r²SCAN": {"on_each_member's_sign": {"agree": 3, "disagree": 0}, "on_each_pair's_order": {"agree": 3, "disagree": 0}, "mean_difference": -0.0967, "mean_absolute_difference_as_percent_of_the_mean_size": 2.3, "mean_absolute_difference_in_changes_between_members_as_percent_of_their_mean_size": 3.2}, "PBEsol against r²SCAN": {"on_each_member's_sign": {"agree": 3, "disagree": 0}, "on_each_pair's_order": {"agree": 3, "disagree": 0}, "mean_difference": -0.72, "mean_absolute_difference_as_percent_of_the_mean_size": 16.8, "mean_absolute_difference_in_changes_between_members_as_percent_of_their_mean_size": 14.9}, "RPBE against r²SCAN": {"on_each_member's_sign": {"agree": 3, "disagree": 0}, "on_each_pair's_order": {"agree": 3, "disagree": 0}, "mean_difference": 0.547, "mean_absolute_difference_as_percent_of_the_mean_size": 12.8, "mean_absolute_difference_in_changes_between_members_as_percent_of_their_mean_size": 24.5}}}]}